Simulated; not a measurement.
{"formula": "Y2MgZrO6", "space_group": "P2_1/c", "property": "lattice thermal conductivity", "of": {"temperature_K": 300}, "method": {"name": "the phonons' Boltzmann equation with three-phonon, four-phonon and isotope scattering, and wave-like tunnelling between branches, on forces from r²SCAN", "program": "The DFT code, phono3py 4.13 and FourPhonon 1.3, with our own scripts for the force constants", "known_error": "In our test of r²SCAN near 300 K on 44 crystals that are bonded in three dimensions, it lay typically 13% above single crystals' measured values and 50% above polycrystals', and one in ten was off by a factor of 2."}, "notes": ["The crystal is taken as perfectly ordered, and any mixing of its elements on one kind of site, as in a solid solution, would usually lower the conductivity, and greatly if their masses differ widely.", "The conductivity is a mean over directions, for the perfect lattice as it is at 0 K, whether or not that survives to this temperature.", "The force constants were fitted to the forces in 70 randomly displaced supercells, with Born charges found by perturbation theory with r²SCAN.", "The strongest bonds set the cubic forces' share, which says little of a loosely held atom.", "The carriers' medians are weighted by the heat that each mode carries, and that of the free path needn't be the product of the other two. These medians follow whichever modes still carry the heat, so more scattering can raise them.", "Branches are counted from the lowest at each wavevector.", "The phonons' mesh has 315 wavevectors, and a listed mode's share of the heat is that of all its equivalent wavevectors together. The modes nearest Γ also stand for the longer waves that the mesh misses, so their shares, and those of the lowest frequencies, depend on the mesh.", "Tunnelling between branches is in the conductivity, and is left out of the shares of the heat and of the medians.", "An element's sites are numbered in the order in which the structure lists them.", "Wavevectors q are in the reciprocal axes of the conventional cell.", "The remaining notes are on the crystal's structure and ground state.", "The gap in r²SCAN is typically 20 to 30% too narrow, by our tests."], "structure": {"cell": {"a": 5.408, "b": 5.687, "c": 9.517, "beta": 123.51}, "sites": [["Y", "4e", 0.2239, 0.0629, 0.7464], ["Mg", "2a", 0, 0, 0], ["Zr", "2d", 0.5, 0, 0.5], ["O", "4e", 0.1273, 0.1948, 0.4361], ["O", "4e", 0.2343, 0.6977, 0.4281], ["O", "4e", 0.3825, 0.0566, 0.252]], "relaxed_in": "r²SCAN", "starting_structure": "a guess, made by putting other elements into a known structure and scaling its cell"}, "values": {"conductivity_W_per_m_K": 3.3, "conductivity_by_axis_W_per_m_K": {"a": 3.4, "b": 3.4, "c": 3.1}, "principal_conductivities_W_per_m_K": [3.0, 3.4, 3.4], "isotopically_pure_conductivity_W_per_m_K": 3.3, "conductivity_in_100_nm_grains_W_per_m_K": 2.5, "conductivity_by_axis_within_one_100_nm_grain_W_per_m_K": {"a": 2.6, "b": 2.4, "c": 2.4}, "frequency_below_which_heat_is_carried_in_100_nm_grains_cm-1": {"50%": 80, "90%": 294}, "percent_of_heat_by_the_lowest_three_branches_in_100_nm_grains": 64, "lattice_thermal_diffusivity_mm2_per_s": 1.2, "isochoric_heat_capacity_MJ_per_m3_K": 2.67, "heat_carriers": {"median_free_path_nm": 26, "median_speed_km_per_s": 3.5, "median_lifetime_ps": 6.3, "percent_of_heat_capacity_that_carries_half_the_heat": 0.4}, "frequency_below_which_heat_is_carried_cm-1": {"50%": 64, "90%": 224}, "percent_of_heat_by_frequency_cm-1": {"0 to 50": 31, "50 to 100": 45, "100 to 150": 8, "150 to 200": 5, "200 to 250": 3, "250 to 300": 2, "300 to 350": 2, "350 to 400": 1, "over 400": 4}, "percent_of_heat_by_branch": {"1": 19, "2": 27, "3": 28, "4": 3, "5": 2, "6": 1, "7 to 60": 20}, "modes_that_carry_the_most_heat": [{"branch": 3, "at": "q = (0, 1/7, 0)", "equivalent_wavevectors": 2, "frequency_cm-1": 64, "speed_km_per_s": 7.3, "lifetime_ps": 19, "percent_of_heat": 7.9}, {"branch": 3, "at": "q = (1/9, 0, −1/5)", "equivalent_wavevectors": 2, "frequency_cm-1": 56, "speed_km_per_s": 6.9, "lifetime_ps": 12, "percent_of_heat": 3.7}, {"branch": 3, "at": "q = (1/9, 0, 0)", "equivalent_wavevectors": 2, "frequency_cm-1": 55, "speed_km_per_s": 6.4, "lifetime_ps": 13, "percent_of_heat": 3.6}, {"branch": 2, "at": "q = (0, 1/7, 0)", "equivalent_wavevectors": 2, "frequency_cm-1": 37, "speed_km_per_s": 4.2, "lifetime_ps": 24, "percent_of_heat": 3.4}, {"branch": 2, "at": "q = (0, 0, 1/5)", "equivalent_wavevectors": 2, "frequency_cm-1": 37, "speed_km_per_s": 4.2, "lifetime_ps": 25, "percent_of_heat": 3.1}, {"branch": 1, "at": "q = (1/9, 0, −1/5)", "equivalent_wavevectors": 2, "frequency_cm-1": 29, "speed_km_per_s": 3.7, "lifetime_ps": 34, "percent_of_heat": 3.0}, {"branch": 2, "at": "q = (1/9, 1/7, −1/5)", "equivalent_wavevectors": 4, "frequency_cm-1": 47, "speed_km_per_s": 3.9, "lifetime_ps": 16, "percent_of_heat": 3.0}, {"branch": 3, "at": "q = (0, 1/7, 1/5)", "equivalent_wavevectors": 4, "frequency_cm-1": 85, "speed_km_per_s": 5.7, "lifetime_ps": 6.3, "percent_of_heat": 2.5}], "heat_capacity_weighted_anharmonic_linewidth_percent_of_frequency": 3.1, "cubic_forces_at_classical_thermal_displacements_percent_of_harmonic": 14, "four_phonon_percent_of_heat_carrying_phonons_scattering": 11, "tunnelling_percent_of_conductivity": 16}, "ground_state": {"method": "r²SCAN", "program": "dft", "energy_above_hull_meV_per_atom": 51, "magnetic_order": "none"}, "notes_on_the_results": {"notes": ["The direction of the lowest principal value lies 1° from the normal to a and b.", "The conductivity would be 11% higher without four-phonon scattering, and unchanged in the relaxation-time approximation.", "Our own correction for the longest sound waves, which phono3py's mesh samples poorly, gives 17% of the conductivity.", "The grains' walls are taken to scatter every phonon. The conductivity in grains includes 0.54 W/(m K) of tunnelling, which was calculated again with the walls' scattering added to the modes' widths. The values by axis within one grain include tunnelling.", "Tunnelling isn't calculated again for the mean values without four-phonon scattering and with one isotope of each element, but is held at 0.53 W/(m K).", "By the fitted force constants, the lowest optical mode at Γ is 91 cm⁻¹, with 43% of its kinetic energy on Y, 28% on O (18% on O1) and 28% on Zr; and the lowest mode of the waves that double the cell, at q = (1/2, 1/2, 1/2), is 48 cm⁻¹, with 58% of its kinetic energy on Y, 23% on O (11% on O1 and 11% on O2) and 17% on Zr. A mode can be low because its atoms are heavy, so these shares needn't show which atom is held most loosely.", "A separate calculation of its harmonic spectrum, by frozen waves, found no imaginary mode at its own wavevectors."]}, "run_times": {"this_property": ["Drawing of randomly displaced supercells: 2 s on 4 vCPUs (Intel Xeon).", "r²SCAN single point, 68 runs: from 8 s (80 atoms, 4 k-points) to 20 s (100 atoms, 6 k-points) on 16 vCPUs (AMD EPYC), summing to 14 min.", "r²SCAN single point, 6 runs (60 atoms, 6 k-points): 16 to 22 s each on 4 vCPUs (AMD EPYC), summing to 1.9 min.", "r²SCAN DFPT permittivity and Born charges with their ground state (20 atoms, 36 k-points, further k-points of its own for the field's response): 14 s on 16 vCPUs (AMD EPYC).", "phono3py and FourPhonon, phonon Boltzmann transport with three-phonon scattering and randomly sampled four-phonon processes, after a fit of force constants to given forces (20 atoms, 315 three-phonon q-points): 5.2 min on 16 vCPUs (AMD EPYC).", "Together these used 5.4 vCPU-hours."]}}